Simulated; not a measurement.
{"material": "Pbam Ru₅Si₃(010) on Fddd Sc₂Se₃(001)", "family": "metals on semiconductors and insulators", "design": {"substrate": "Sc2Se3", "film": "Ru5Si3", "fit": 1}, "method": "One abrupt interface between two stoichiometric slabs in vacuum, at 0 K, with the film strained to the substrate. Indices are on the axes of each space group's standard setting. Each crystal was relaxed beforehand in r²SCAN+rVV10 in VASP. The learned potential PET-MAD ranked its faces and endings, and with D3 chose the arrangement, and but for magnetic metals and some other magnets set the film's thinning and inner displacements and each slab's far face, which DFT holds as they are. r²SCAN+rVV10 in our DFT code (PAW, 480 eV, dipole correction) relaxed up to 6 Å on each side of the interface, and the same atoms of each slab alone, for up to three pairs of endings. The values are those of the pair with the highest work of separation less the cost of its two cuts, which is the potential's less what the bare slabs gain in DFT. Band edges are those of the unstrained bulk crystals in HSE06, plus any spin–orbit shift from r²SCAN in VASP, lined up by the atoms' potentials in each slab's middle, and followed to the interface along any field there.", "check_against_measurements": {"summary": "The barriers were compared with published measurements on 249 pairs, whatever face was measured and with a pair's two barriers related by its measured gap, and were 0.45 eV off for electrons and 0.53 for holes (root mean square), with the largest misses on wide gaps. Their differences between two substrates under one metal beat predicting none, though for electrons only narrowly without the gaps of over 5 eV, but those between two metals on one substrate didn't: they were 0.44 eV off against 0.38, though 70% of those measured at 0.2 eV or more had the right sign. The works were compared with those of 62 pairs, mostly from liquid drops on ceramics or glass and then raised by 28% (the median by which the solid metals' calculated surface energies exceed their liquids' measured surface tensions), and were 0.76 J/m² too high on average, most of all on nitrides, SiC and diamond, and their differences were worse than predicting none (1.04 against 0.54 J/m²). The dipole is unchecked. Where two metals' barriers were calculated to differ by 0.65 eV or more, the measured difference was typically a third of that, so a ranking of metals is the calculation's, and may not hold in real contacts. The 25 electron barriers that were calculated at 0.6 eV or less, with 1.5 eV or more for holes, were 0.5 eV too low on average. About a fifth of the library was added after this comparison: most of its magnets, ordered alloys and semimetals, every crystal of over 24 atoms, and those with Pr, Nd or a noble gas. Eleven electron barriers with those metals, seven of them Cr's, were then 0.77 eV off, or 0.43 without Cr on BN, which was 2.2 eV too low. Three more were stopped unfinished.", "properties": {"electron barrier": {"bar": "missed, with an error in a change of substrate of 0.63 eV, against a bar of 0.40 and 1.31 for predicting no change", "least_change_taken_as_resolved": "0.65 eV"}, "hole barrier": {"bar": "missed, with an error in a change of substrate of 0.80 eV, against a bar of 0.40 and 1.71 for predicting no change", "least_change_taken_as_resolved": "0.8 eV"}}, "failed": {"a barrier's change between two metals on one substrate": "an error of 0.44 eV, against a bar of 0.40 and 0.38 for predicting no change", "work of separation": "an error in a change of 1.04 J/m², against a bar of 0.45 and 0.54 for predicting no change"}}, "known_limit": "Against measurements of liquid metals on crystals with a gap, this method's works of separation did worse than predicting no change. They are those of ideal, clean faces, and can be many times the measured ones, above all on diamond, SiC and nitrides. Our DFT code often warns that a k-mesh, which is shifted off Γ, lacks the crystal's symmetry. For 107 bulk crystals with that warning, the HSE06 gaps were within 0.1 eV of VASP's. Its effect on the slabs is untested.", "warnings": ["Nothing tests how far the two crystals would react in time, or whether this interface could be grown. Other faces, endings or oxygen contents can give very different values."], "substrate": {"formula": "Sc2Se3", "space_group": "Fddd", "lattice_lengths_A": [7.689, 10.84, 23.003], "face": "(001)", "cells_in_the_ending": 1, "outer_planes_before_relaxing": "ScSe₂, Sc₂Se₂ at 1.9 Å", "on_the_relaxed_bare_face": "each element's outermost atom lies at a depth of 0.0 Å for Se and 0.3 Å for Sc", "hse06_gap_eV": 1.25, "r2scan_rvv10_gap_without_spin_orbit_coupling_eV": 0.9, "spin_orbit_coupling_included": true, "bare_ionisation_energy_eV": 5.45, "bare_electron_affinity_eV": 4.2}, "film": {"formula": "Ru5Si3", "space_group": "Pbam", "lattice_lengths_A": [5.232, 9.775, 4.016], "face": "(010)", "cells_in_the_ending": 1, "outer_planes_before_relaxing": "RuSi, Ru at 1.2 Å, Ru at 1.6 Å, RuSi at 2.6 Å", "on_the_relaxed_bare_face": "each element's outermost atom lies at a depth of 0.0 Å for Ru and 0.2 Å for Si", "note": "The lattice lengths are the unstrained crystal's, and the bare levels the strained film's.", "bare_work_function_eV": 4.63}, "fit": "2 cells of Ru₅Si₃(010) on 1 of Sc₂Se₃(001), with [10-1] along [110], in 41.7 Å² and 88 atoms; the film is strained by +3.6% and −4.3% in the plane and +1.0% along its normal", "values": {"electron_barrier_eV": 0.39, "hole_barrier_eV": 0.86, "work_of_separation_J_per_m2": 2.26, "shortest_distance_across_A": 2.4, "interface_dipole_eV": 0.04}, "standard_errors": {}, "definitions": {"electron_barrier_eV": "The substrate's conduction edge less the Fermi level.", "hole_barrier_eV": "The Fermi level less the substrate's valence edge.", "work_of_separation_J_per_m2": "The energy to part the interface into two relaxed slabs, with the film still strained.", "shortest_distance_across_A": "The shortest distance between an atom of the substrate and one of the film.", "interface_dipole_eV": "How far joining raises the film's levels against the substrate's, from where a common vacuum level puts them."}, "search": ["the learned potential PET-MAD, with D3's dispersion, relaxed 30 placings of 3 pairs of endings, and has a work of separation of 2.50 J/m² for this one", "Sc₂Se₃ ends, before relaxing and in one cell of its face, in ScSe₂, Sc₂Se₂ at 1.9 Å", "Ru₅Si₃ ends, before relaxing and in one cell of its face, in RuSi, Ru at 1.2 Å, Ru at 1.6 Å, RuSi at 2.6 Å"], "other_endings": ["in the same DFT with Ru₅Si₃ ending in RuSi, RuSi at 1.2 Å, Ru at 2.2 Å, Ru at 2.7 Å, which ranks 0.60 J/m² behind: electron barrier 0.30 eV, hole barrier 0.95 eV, dipole +0.02 eV and work of separation 1.64 J/m², with a bare work function of 4.53 eV for Ru₅Si₃ and Ru–Se nearest across (its joined cell's furthest atom, of Ru, moved 0.54 Å; less sure, for charge in r²SCAN's own bands)", "in the same DFT with Ru₅Si₃ ending in RuSi, RuSi at 1.3 Å, RuSi at 2.5 Å, which ranks 0.88 J/m² behind: electron barrier 0.46 eV, hole barrier 0.79 eV, dipole +0.15 eV and work of separation 1.65 J/m², with a bare work function of 4.82 eV for Ru₅Si₃ and Ru–Se nearest across (its joined cell's furthest atom, of Ru, moved 0.39 Å)"], "bonding": "shortest distance across 2.40 Å (Ru–Se, the film's atom first); contacts within 1.17 times their covalent radii and 0.7 Å of both atoms' shortest: Ru–Se 14.4 per nm² at 2.40–2.49 Å, Si–Sc 4.8 per nm² at 2.79 Å, Ru–Sc 9.6 per nm² at 2.86–3.13 Å", "structure": {"cell_A": [[6.645, 0.0, 0.0], [2.197, 6.271, 0.0], [0.0, 0.0, 50.4]], "symbols": "Sc Se Se Sc Se Se Sc Se Se Sc Sc Se Se Sc Se Se Sc Se Se Sc Sc Se Se Sc Se Se Sc Se Se Sc Sc Se Se Sc Se Se Sc Se Se Sc Ru Si Ru Si Ru Ru Si Ru Ru Si Ru Si Ru Ru Si Ru Ru Si Ru Si Ru Ru Si Ru Ru Si Ru Si Ru Ru Si Ru Ru Si Ru Si Ru Ru Si Ru Ru Si Ru Si Ru Ru Si Ru", "substrate_atoms": 40, "positions_from_the_learned_potential_A": [[4.42, 3.14, 7.56], [6.49, 4.61, 7.18], [2.34, 1.65, 7.19], [7.74, 3.14, 9.04], [5.55, 1.52, 9.19], [3.29, 4.76, 9.19], [3.32, 0.01, 9.05], [2.23, 1.61, 11.0], [6.62, 4.67, 11.0], [4.42, 3.14, 11.09], [7.74, 3.14, 12.95], [3.31, 4.67, 12.97], [5.53, 1.6, 12.97], [6.64, 0.0, 14.83], [6.64, 4.69, 14.86], [2.2, 1.58, 14.86], [4.42, 3.14, 14.89], [5.57, 1.55, 16.75], [3.28, 4.72, 16.75], [7.74, 3.14, 16.77], [0.0, 0.0, 18.7], [2.18, 1.58, 18.72], [6.66, 4.69, 18.72], [3.32, 0.0, 20.58], [3.3, 4.72, 20.61], [5.54, 1.55, 20.61], [1.1, 3.14, 20.64], [6.63, 4.74, 22.5], [2.21, 1.53, 22.5], [8.84, 6.27, 22.52], [3.33, 0.01, 24.43], [5.54, 1.55, 24.47], [3.31, 4.72, 24.47], [4.42, 3.14, 26.32], [2.24, 1.57, 26.31], [6.62, 4.72, 26.31], [2.2, 6.27, 26.34], [3.4, 4.77, 28.27], [5.84, 1.78, 28.24], [3.54, 0.16, 28.21], [3.49, 4.83, 43.08], [1.44, 3.38, 43.22], [1.77, 1.26, 42.28], [8.66, 6.14, 41.77], [2.04, 3.8, 40.96], [4.26, 5.38, 40.53], [2.01, 1.42, 39.8], [8.38, 5.95, 39.35], [1.38, 3.33, 38.31], [3.59, 4.9, 38.31], [1.03, 0.73, 37.28], [7.42, 5.26, 36.9], [2.91, 4.42, 36.09], [5.12, 5.99, 35.63], [0.77, 0.54, 34.87], [7.66, 5.42, 34.46], [3.59, 4.9, 33.43], [1.36, 3.32, 33.41], [1.73, 1.21, 32.41], [8.64, 6.13, 31.96], [2.08, 3.83, 31.23], [4.3, 5.41, 30.54], [2.12, 1.57, 30.16], [8.37, 5.98, 29.51], [5.71, 1.7, 43.08], [3.67, 0.25, 43.22], [6.19, 4.39, 42.28], [4.23, 3.01, 41.77], [4.26, 0.66, 40.96], [6.49, 2.25, 40.53], [6.43, 4.56, 39.8], [3.96, 2.81, 39.35], [3.6, 0.2, 38.31], [5.82, 1.77, 38.31], [5.45, 3.86, 37.28], [3.0, 2.13, 36.9], [5.14, 1.28, 36.09], [7.35, 2.85, 35.63], [5.19, 3.67, 34.87], [3.24, 2.3, 34.46], [5.83, 1.77, 33.42], [3.62, 0.21, 33.45], [6.13, 4.36, 32.41], [4.21, 2.98, 31.98], [4.28, 0.68, 31.25], [6.47, 2.22, 30.64], [6.59, 4.6, 30.16], [4.01, 2.79, 29.52]], "relaxed_positions_A": [[4.42, 3.14, 7.56], [6.49, 4.61, 7.18], [2.34, 1.65, 7.19], [7.74, 3.14, 9.04], [5.55, 1.52, 9.19], [3.29, 4.76, 9.19], [3.32, 0.01, 9.05], [2.23, 1.61, 11.0], [6.62, 4.67, 11.0], [4.42, 3.14, 11.09], [7.74, 3.14, 12.95], [3.31, 4.67, 12.97], [5.53, 1.6, 12.97], [6.64, 0.0, 14.83], [6.64, 4.69, 14.86], [2.2, 1.58, 14.86], [4.42, 3.14, 14.89], [5.57, 1.55, 16.75], [3.28, 4.72, 16.75], [7.74, 3.14, 16.77], [0.0, 0.0, 18.7], [2.18, 1.58, 18.72], [6.66, 4.69, 18.72], [3.32, 0.0, 20.58], [3.3, 4.72, 20.61], [5.54, 1.55, 20.61], [1.1, 3.14, 20.64], [6.63, 4.74, 22.5], [2.21, 1.53, 22.5], [8.84, 6.27, 22.52], [3.34, 0.01, 24.44], [5.55, 1.55, 24.48], [3.32, 4.74, 24.48], [4.45, 3.16, 26.32], [2.26, 1.58, 26.31], [6.63, 4.74, 26.31], [2.23, 6.29, 26.35], [3.38, 4.75, 28.28], [5.83, 1.79, 28.24], [3.54, 0.15, 28.23], [3.45, 4.81, 43.11], [1.41, 3.36, 43.24], [1.74, 1.24, 42.31], [8.62, 6.12, 41.79], [2.0, 3.78, 40.98], [4.23, 5.36, 40.56], [1.97, 1.4, 39.83], [8.35, 5.92, 39.38], [1.34, 3.31, 38.34], [3.56, 4.88, 38.33], [0.99, 0.7, 37.3], [7.39, 5.24, 36.92], [2.88, 4.4, 36.12], [5.09, 5.96, 35.65], [0.72, 0.51, 34.9], [7.63, 5.4, 34.48], [3.56, 4.88, 33.46], [1.33, 3.3, 33.44], [1.72, 1.2, 32.42], [8.66, 6.15, 31.93], [2.07, 3.82, 31.27], [4.3, 5.41, 30.49], [2.12, 1.58, 30.17], [8.37, 5.99, 29.5], [5.68, 1.67, 43.11], [3.63, 0.23, 43.24], [6.16, 4.37, 42.31], [4.2, 2.98, 41.79], [4.22, 0.64, 40.98], [6.45, 2.22, 40.56], [6.39, 4.54, 39.83], [3.93, 2.79, 39.38], [3.57, 0.17, 38.34], [5.78, 1.75, 38.33], [5.41, 3.84, 37.3], [2.97, 2.1, 36.92], [5.1, 1.26, 36.12], [7.31, 2.83, 35.65], [5.14, 3.64, 34.9], [3.2, 2.28, 34.48], [5.79, 1.74, 33.44], [3.59, 0.19, 33.45], [6.12, 4.36, 32.42], [4.24, 3.0, 31.94], [4.28, 0.67, 31.24], [6.47, 2.23, 30.61], [6.62, 4.62, 30.17], [4.0, 2.78, 29.51]], "largest_force_eV_per_A": 0.026}, "run_times": ["structure search with the learned potential PET-MAD and D3 (88 atoms): 232 s on 16 vCPUs (Intel Xeon).", "r²SCAN+rVV10 potentials and edges of a bulk crystal in our DFT code (20 atoms): 9 s on 16 vCPUs (AMD EPYC).", "HSE06 band edges of a bulk crystal in our DFT code (20 atoms): 35 s on 60 vCPUs (AMD EPYC).", "r²SCAN+rVV10 relaxation of a slab in our DFT code, 7 runs (40 to 88 atoms): 71 to 802 s each on 16 vCPUs (Intel Xeon).", "r²SCAN+rVV10 single point of a slab in our DFT code, 7 runs (40 to 88 atoms): 60 to 537 s each on 16 vCPUs (Intel Xeon)."]}